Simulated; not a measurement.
{"property": "cleavage with guests", "host": "Ir", "host_structure": "fcc", "plane": "(1 1 1)", "guest": "Y on Ir sites", "coverage": "3.91 per nm², which is 1 in 4 of the plane's own cells", "series": ["The cleavage of fcc Ir on (1 1 1), with guests on Ir sites, 1 in 4 cells", "The cleavage of fcc Ir on (1 1 1), with Y on Ir sites"], "definition": "The guests lie in an ordered sheet at the cut. The work of separation is the energy to part the crystal at a cut, per unit area, and so is the sum of the two new faces' energies. The rigid one moves the two sides apart with no atom relaxed, and the traction is its slope with the opening. The relaxed work's change for each guest is the guest's energy on the new face less that in the crystal, which is the segregation energy in Rice and Wang's theory of embrittlement. A negative one weakens the crystal. The number of guests is fixed, as in a fast fracture, and every cell is neutral. The relaxed work takes them from their lowest form in the crystal to their lowest on a face, and the rigid one parts the crystal as it has relaxed around them. The rigid values are those of one cut. The cut one layer further along, or one that leaves the guests on the other half, can be weaker. Other defects of the same atoms in the crystal, such as an interstitial guest beside a vacancy, weren't searched, and may be lower. The z axis is the plane's normal, so a slab's upper face is (1 1 1).", "method": "r²SCAN in VASP 6.6.1 (a patched build), on 28 sites that are 15.5 Å thick, in a cell of 5.44 × 5.44 Å at 60°, with about 12.5 Å of vacuum once they're apart. The learned potential PET-MAD ranked the plane's cuts, of which r²SCAN's lowest was taken, and searched the clean faces for a reconstruction in this cell. It then relaxed the guest from the faces' outermost Ir sites, and from each sort of Ir site in the crystal, in 22 relaxations. r²SCAN relaxed the lowest forms, and every value and structure here is DFT's. In the crystal the plane's lattice and the cell's lean were held, and its height relaxed on the coarser mesh, so the traction at no opening isn't quite zero. Moments were tried with the guest in the crystal and on a face. In the guest's relaxations, the host's own atoms were given moments only on a face whose clean form has some. Proposed forms in which a layer peels off, or a whole dense plane of a clean face slides onto other sites, were left out, since in a metastable crystal they begin another phase. The slab's middle, with 4 of its atoms, was held as in the crystal. The rest was relaxed on 25 k-points, and the energy is on 75 k-points, with Methfessel–Paxton smearing of 0.16 eV and, where its faces differ, a dipole correction. A relaxation had that only if the slab has a gap and its two vacuum levels differ by over 1 eV. The closed cell has the same points in the plane, and its cut was opened by lengthening its third vector, with fewer points along that as it opens, which can move the curve's tail by up to 3% of the work. All values are from plane waves to 600 eV and the PAW datasets Ir_sv_GW and Y_sv. Stresses were corrected for the basis's Pulay stress. Moments, parallel on each face, were tried on any d elements among the atoms that lose bonds. A magnetic state is given if it's over 4 meV lower, so where moments are just setting in, a traction can be too high by a few per cent of the peak. PBEsol, RPBE and r²SCAN+rVV10 repeated the key energies, and the traction at r²SCAN's peak, as single points on its structures, strained to their own lattices, but for r²SCAN+rVV10, which is on r²SCAN's. The other functionals had the starting moments of r²SCAN's magnetic states, and tried no others. Bader's charges are from critic2. Neighbours are listed out to 3.32 Å, or to 1.22 times the nearest one's distance if that is more, and gaps are those on the k-mesh. There is no spin–orbit coupling, zero-point motion or temperature.", "known_errors": "On the cases calculated so far, the main method missed its check against published measurements, most of them taken from abstracts or at second hand: against solutes' measured enthalpies of segregation to elements' surfaces, the sign was right in 63 of 69. The size was off by 85% (0.33 eV) at the median of 30, and typically 1.7 times the measured one, and the order was right in 87% of the pairs whose measurements differ by over 30%. In a few tests, a finer k-mesh, a thicker slab or single points in a second code, our DFT code, moved a guest's change in the relaxed work by about 0.01 eV, or under 1% of its cell's work. A harder search of 9 random cases moved none by over 0.01 eV. Those forms are included, but a face, or a guest on a site, may have a lower one too. The changes in the rigid work and the traction depend far more on the guest's form, and on how it lies to the cut: with N in AlN, two equally low forms give the first as 0.0 and −1.0 eV. ", "change_in_the_relaxed_work_eV_per_guest": {"r2SCAN": -1.84, "PBEsol": -1.81, "RPBE": -1.62, "r2SCAN+rVV10": -1.93}, "agreement_on_that_change": "The methods agree on the sign. They span 0.31 eV, or 17% of their mean size.", "change_in_the_relaxed_work_percent": {"r2SCAN": -22.9, "PBEsol": -21.4, "RPBE": -23.9, "r2SCAN+rVV10": -20.5}, "change_in_the_rigid_work_eV_per_guest": {"r2SCAN": -0.64, "PBEsol": -0.65, "RPBE": -0.55, "r2SCAN+rVV10": -0.72}, "change_in_the_peak_traction_percent": {"r2SCAN": -14.2, "PBEsol": -13.7, "RPBE": -14.6, "r2SCAN+rVV10": -13.7}, "agreement_on_the_traction's_change": "The methods agree on the sign. They span 0.9 percentage points, or 6% of their mean size.", "relaxed_work_of_separation_J_per_m2": {"with_guests": {"r2SCAN": 3.89, "PBEsol": 4.19, "RPBE": 3.16, "r2SCAN+rVV10": 4.69}, "clean": {"r2SCAN": 5.04, "PBEsol": 5.33, "RPBE": 4.15, "r2SCAN+rVV10": 5.9}}, "peak_traction_GPa": {"with_guests": {"r2SCAN": 36.4, "PBEsol": 38.6, "RPBE": 31.9, "r2SCAN+rVV10": 38.9}, "clean": {"r2SCAN": 42.5, "PBEsol": 44.7, "RPBE": 37.3, "r2SCAN+rVV10": 45.1}}, "cut": {"bonds_broken_in_the_cell": "12 Ir–Ir of 2.72 Å", "outermost_atoms": "4 Ir on both faces", "gap_between_its_atomic_planes_ang": 2.22}, "perfect_crystal_r2SCAN": {"space_group": "Fm-3m (225)", "conventional_cell_to_which_the_indices_refer": {"a_ang": 3.843}, "atoms": [{"element": "Ir", "neighbours_ang": "12 Ir at 2.718", "bader_charge_e": 0.0}]}, "guest_in_the_crystal_r2SCAN": {"distance_from_the_cut's_middle_ang": 1.17, "neighbours_ang": "6 Ir at 2.718, 6 Ir at 2.827", "bader_charge_e": 1.62, "expansion_along_the_normal_ang": 0.2, "starts_on_the_coarser_mesh": [{"start": "one of the search's", "ended": "as the one given"}], "structure": {"cell_ang": [[5.435, 0.0, 0.0], [2.718, 4.707, 0.0], [-2.718, -1.569, 15.731]], "atoms_ang": ["Ir 1.359 0.785 1.092", "Ir 2.715 1.568 3.388", "Ir 4.077 2.354 5.623", "Ir 5.431 3.136 7.855", "Ir 6.794 3.923 10.011", "Ir 8.127 4.692 12.277", "Ir 2.692 3.153 1.208", "Ir 4.077 3.926 3.388", "Ir 5.431 4.710 5.629", "Ir 6.794 5.497 7.855", "Ir 8.151 6.278 10.096", "Ir 9.512 7.091 12.277", "Ir 10.871 7.845 14.608", "Ir 4.077 0.754 1.208", "Ir 5.438 1.568 3.388", "Ir 6.794 2.349 5.629", "Ir 8.158 3.136 7.855", "Ir 9.512 3.920 10.096", "Ir 10.897 4.692 12.277", "Ir 12.230 5.492 14.608", "Ir 5.462 3.153 1.208", "Ir 6.794 3.923 3.473", "Ir 8.158 4.710 5.629", "Ir 9.512 5.492 7.861", "Ir 10.873 6.278 10.096", "Ir 12.230 7.061 12.392", "Ir 13.589 7.845 14.608", "Y 9.512 5.492 14.608"]}}, "guest_on_a_face_r2SCAN": {"face": "upper", "height_over_the_host's_outermost_atom_ang": 0.87, "neighbours_ang": "6 Ir at 2.854, 3 Ir at 3.414", "bader_charge_e": 1.74, "work_function_eV": {"upper_face": 3.25, "lower_face": 5.52}, "starts_on_the_coarser_mesh": [{"start": "one of the search's", "ended": "as the one given"}], "structure": {"cell_ang": [[5.435, 0.0, 0.0], [2.718, 4.707, 0.0], [0.0, 0.0, 25.8]], "atoms_ang": ["Ir 1.360 0.784 6.300", "Ir 2.719 1.568 8.460", "Ir 4.077 2.353 10.676", "Ir 5.436 3.137 12.907", "Ir 6.795 3.922 15.107", "Ir 8.157 4.708 17.338", "Ir 2.720 3.136 6.301", "Ir 4.077 3.922 8.460", "Ir 5.435 4.707 10.675", "Ir 6.795 5.491 12.907", "Ir 8.155 6.275 15.130", "Ir 9.513 7.057 17.338", "Ir 10.893 7.832 19.501", "Ir 4.077 0.786 6.301", "Ir 5.436 1.568 8.460", "Ir 6.795 2.351 10.675", "Ir 8.154 3.137 12.907", "Ir 9.513 3.923 15.130", "Ir 10.869 4.708 17.338", "Ir 12.231 5.515 19.501", "Ir 5.434 3.136 6.301", "Ir 6.795 3.922 8.467", "Ir 8.155 4.707 10.675", "Ir 9.513 5.491 12.907", "Ir 10.871 6.275 15.130", "Ir 12.231 7.060 17.386", "Ir 13.569 7.832 19.501", "Y 9.513 5.491 20.371"]}}, "clean_slab_r2SCAN": {"work_function_eV": 5.52, "largest_move_from_the_crystal's_sites_ang": 0.06}, "rigid_opening_with_guests_r2SCAN": {"columns": ["opening_ang", "energy_J_per_m2", "traction_GPa"], "rows": ["0 | 0.0 | 0.24", "0.25 | 0.465 | 30.9", "0.45 | 1.158 | 36.4", "0.65 | 1.873 | 34.3", "0.9 | 2.654 | 27.9", "1.4 | 3.705 | 15.0", "2.2 | 4.414 | 4.6", "apart | 4.719 | –"]}, "rigid_opening_clean_r2SCAN": {"columns": ["opening_ang", "energy_J_per_m2", "traction_GPa"], "rows": ["0 | 0.0 | 0.13", "0.25 | 0.559 | 36.9", "0.45 | 1.374 | 42.5", "0.65 | 2.193 | 38.8", "0.9 | 3.059 | 30.3", "1.4 | 4.162 | 15.0", "2.2 | 4.844 | 4.21", "apart | 5.117 | –"]}, "run_times": ["r²SCAN relaxation of the crystal, in VASP (1 atoms): 229 s on 16 vCPUs (AMD EPYC).", "a search of cuts and their faces on the learned potential PET-MAD (7 atoms): 72 s on 16 vCPUs (Intel Xeon).", "r²SCAN relaxation of a slab, in VASP (7 atoms): 129 s on 16 vCPUs (AMD EPYC).", "r²SCAN trial of moments, in VASP (7 atoms): 237 s on 16 vCPUs (Intel Xeon).", "r²SCAN relaxation of a slab, from a shake, in VASP (7 atoms): 463 s on 16 vCPUs (Intel Xeon).", "a search of faces in a wider cell on the learned potential PET-MAD (28 atoms): 228 s on 16 vCPUs (AMD EPYC).", "r²SCAN relaxation of a slab, in VASP, 2 runs (28 atoms): 318 to 935 s each on 32 vCPUs (AMD EPYC, Intel Xeon).", "r²SCAN trial of moments, in VASP, 3 runs (28 atoms): 785 to 1,028 s each on 32 vCPUs (AMD EPYC, Intel Xeon).", "r²SCAN relaxation of a slab, from a shake, in VASP (28 atoms): 2,228 s on 32 vCPUs (AMD EPYC).", "a search of a guest's sites on the learned potential PET-MAD (28 atoms): 75 s on 16 vCPUs (AMD EPYC).", "r²SCAN single point of the closed cell, in VASP, 3 runs (28 atoms): 291 to 805 s each on 32 vCPUs (AMD EPYC).", "r²SCAN single point of a slab, in VASP, 4 runs (28 atoms): 867 to 2,717 s each on 32 vCPUs (AMD EPYC, Intel Xeon).", "r²SCAN single point of a partly opened cut, in VASP, 12 runs (28 atoms): 610 to 1,535 s each on 32 vCPUs (AMD EPYC, Intel Xeon).", "PBEsol relaxation of the crystal, in VASP (1 atoms): 30 s on 16 vCPUs (AMD EPYC).", "PBEsol single point of the closed cell, in VASP, 2 runs (28 atoms): 295 to 332 s each on 32 vCPUs (AMD EPYC, Intel Xeon).", "PBEsol single point of a slab, in VASP, 4 runs (28 atoms): 320 to 1,326 s each on 32 vCPUs (AMD EPYC, Intel Xeon).", "PBEsol single point of a partly opened cut, in VASP, 2 runs (28 atoms): 283 to 353 s each on 32 vCPUs (Intel Xeon).", "RPBE relaxation of the crystal, in VASP (1 atoms): 33 s on 16 vCPUs (AMD EPYC).", "RPBE single point of the closed cell, in VASP, 2 runs (28 atoms): 279 to 483 s each on 32 vCPUs (AMD EPYC).", "RPBE single point of a slab, in VASP, 4 runs (28 atoms): 313 to 1,056 s each on 32 vCPUs (AMD EPYC, Intel Xeon).", "RPBE single point of a partly opened cut, in VASP, 2 runs (28 atoms): 412 to 530 s each on 32 vCPUs (AMD EPYC).", "r²SCAN+rVV10 single point of the closed cell, in VASP, 2 runs (28 atoms): 389 to 623 s each on 32 vCPUs (Intel Xeon).", "r²SCAN+rVV10 single point of a slab, in VASP, 4 runs (28 atoms): 949 to 2,499 s each on 32 vCPUs (AMD EPYC, Intel Xeon).", "r²SCAN+rVV10 single point of a partly opened cut, in VASP, 2 runs (28 atoms): 936 to 1,417 s each on 32 vCPUs (AMD EPYC, Intel Xeon).", "r²SCAN relaxation of the crystal with its guest, in VASP (28 atoms): 1,355 s on 32 vCPUs (AMD EPYC)."]}